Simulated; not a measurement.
{"title": "Diffusion of Ga through Mo₂C, as an interstitial", "series": ["Ga in conducting carbides, between the sites", "Guests in Mo₂C, between the sites"], "method": "Plane-wave PAW DFT in our DFT code, in a neutral periodic cell of the ideal crystal, of fixed size, at 0 K, with no zero-point energy or spin–orbit coupling. The learned potential PET-OMat-S 1.0 proposed starting structures, and gives none of the values. r²SCAN relaxed them with quicker settings: a 2×2×2 k-mesh, a smearing of 0.2 eV, coarser grids, larger cores for a host's late metals, and plane waves that fade out around 390 eV. r²SCAN's energies are single points at those structures, on a 6×6×5 mesh (interpolated from a coarser one) with that cutoff at 450 eV and a search for lower electronic and magnetic states, and are extrapolated from a smearing of 0.1 eV to none. PBEsol, RPBE and optB86b-vdW gave single points on the coarse mesh, with spin only where r²SCAN has moments and with those structures stretched to each one's own lattice, and take r²SCAN's correction for the mesh.", "search": "The potential found 13 forms and tried 84 paths between them. r²SCAN then made 16 relaxations, screened the saddles that could matter by single points, and made 6 climbing-image elastic bands, from bent starts. No saddle's vibrations were calculated. The search lets the guest push out a host atom that stays near, but adds no other defect to the ideal crystal. This is diffusion through the perfect lattice, while in a real film grain boundaries are often much faster.", "definitions": "The migration barrier is the highest saddle of the lowest path found on which the guest can travel without end, over the defect's lowest form. The highest saddle over the guest's own element is the solution energy plus the barrier. The guest comes from orthorhombic (α) Ga. The host's formation energy takes its carbon from diamond. A relaxation volume is by how much the defect would swell the crystal at a fixed shape (which the bulk modulus also assumes), and directions are on the conventional cell's three axes.", "known_errors": "Interstitials' barriers in compounds haven't been checked against measurements. In tests, a final mesh 1.6 times as dense moved 9 barriers by 0.01 eV on average (0.4% of their size, and 0.03 eV at most), and 21 vacancies' formation energies by 0.03 eV on average (1.4% of their size, and 0.13 eV at most). Cells of twice the size moved 14 barriers by 0.09 eV on average (3.0% of their size, and 0.39 eV at most), and 12 vacancies' formation energies by 0.07 eV on average (2.3% of their size, and 0.29 eV at most). VASP in our DFT code's place moved 7 barriers by 0.01 eV on average (0.3% of their size, and 0.02 eV at most), and 4 vacancies' formation energies by 0.01 eV on average (0.3% of their size, and 0.02 eV at most). The search can miss a lower path or form. Of 53 routes that a test searched again, twice as hard and with other potentials, 4 ended with a saddle or a resting form over 0.1 eV lower, and 2 with one that much higher, by up to 23% of the barrier. ", "host": {"name": "Mo₂C", "structure": "anti-α-PbO₂ type", "space_group": "Pbcn (60)", "r²SCAN lattice constants, Å": [4.725, 6.052, 5.209], "r²SCAN bulk modulus, GPa": 308, "supercell": "144 sites, at least 12.05 Å from their images", "formation energy, eV per atom": {"r²SCAN": -0.17, "PBEsol": -0.2, "RPBE": -0.18, "optB86b-vdW": -0.19}, "r²SCAN mean Bader charges, e": {"Mo": 0.8, "C": -1.61}, "r²SCAN chemical potentials, in eV from the pure elements'": {"Mo-rich": {"Mo": 0.0, "C": -0.51}, "C-rich": {"Mo": -0.25, "C": 0.0}}}, "values": {"migration barrier, eV": {"r²SCAN": 1.36, "PBEsol": 1.37, "RPBE": 1.26, "optB86b-vdW": 1.31}, "solution energy, eV": {"r²SCAN": 4.54, "PBEsol": 4.5, "RPBE": 4.63, "optB86b-vdW": 4.44}, "highest saddle over the guest's own element, eV": {"r²SCAN": 5.9, "PBEsol": 5.87, "RPBE": 5.89, "optB86b-vdW": 5.75}, "directions": "That barrier is for travel along [0 0 1] or any equivalent.", "migration barrier in all three dimensions, eV": {"r²SCAN": 2.11, "PBEsol": 2.29, "RPBE": 2.12, "optB86b-vdW": 2.17}, "agreement": "r²SCAN, PBEsol, RPBE and optB86b-vdW put the migration barrier from 1.26 to 1.37 eV, a spread of 8% of r²SCAN's value."}, "rates": {"about": "Each is log₁₀ of a rate in s⁻¹, as ν exp(−E/kT) with that functional's energy. ν is 3.2 THz, the frequency in a sine-shaped well of the limiting hop's r²SCAN height, length and mass. That leaves out the entropy and the number of equivalent hops, which can add two or more decades, and an error of 0.1 eV is 0.75 decades at 400 °C.", "one interstitial's passages over the highest saddle": {"100 °C": {"r²SCAN": -5.9, "PBEsol": -5.9, "RPBE": -4.5, "optB86b-vdW": -5.1}, "400 °C": {"r²SCAN": 2.3, "PBEsol": 2.3, "RPBE": 3.1, "optB86b-vdW": 2.7}, "800 °C": {"r²SCAN": 6.1, "PBEsol": 6.1, "RPBE": 6.6, "optB86b-vdW": 6.4}}}, "the lowest form, in r²SCAN": {"form": "The guest lies off the sites, 2.07 Å from the nearest.", "guest's nearest atoms' distances, Å": {"C": [2.36, 2.37, 3.01, 3.05, 3.05], "Mo": [2.37, 2.37, 2.38, 2.38, 2.41, 2.41]}, "guest's Bader charge, e": -0.1, "guest's Bader volume, Å³": 11.8, "guest's moment, μB": 0.0, "relaxation volume, Å³": 15.2, "atoms around the guest (x y z from it, Å)": "C -2.36 0.03 0.00; C 2.37 0.03 0.00; Mo 1.35 -0.07 1.95; Mo -1.34 -0.07 -1.95; Mo -1.33 1.76 0.90; Mo 1.33 1.76 -0.90; Mo 1.36 -1.72 -1.01; Mo -1.36 -1.72 1.01; C 0.00 -3.01 0.00; C -0.03 -1.52 2.64; C 0.03 -1.52 -2.64; C 0.00 3.14 0.00"}, "the highest saddle, in r²SCAN": {"on a hop in which": "the guest moves 3.04 Å", "guest's nearest atoms' distances, Å": {"Mo": [2.26, 2.27, 2.55, 2.6, 2.68, 2.72], "C": [2.51, 2.57, 2.75, 2.78]}, "guest's Bader charge, e": 0.06, "guest's Bader volume, Å³": 12.1, "guest's moment, μB": 0.0, "relaxation volume, Å³": 16.2, "atoms around the guest (x y z from it, Å)": "Mo 1.52 1.45 -0.83; Mo -1.87 -1.15 0.57; C 2.05 0.70 1.26; Mo 0.86 -0.86 2.25; C 2.07 -0.73 -1.32; Mo 0.93 -2.40 -0.40; Mo -1.50 2.19 0.35; Mo -1.46 0.68 -2.20; C -0.33 2.33 -1.43; C -0.29 -2.43 1.33; C -2.71 0.67 1.30; C -2.72 -0.81 -1.33; Mo 0.92 2.22 2.14; Mo 0.91 -0.78 -3.02; Mo 3.23 -0.79 0.38; Mo -1.49 0.67 2.97"}, "path": {"about": "Energies here are r²SCAN's with the quicker settings, over form A, which is the lowest with the final ones. These hops can be repeated without end, and each round advances the guest by 2.6 Å along [0 0 1] on average.", "forms": {"A": {"energy, eV": 0.0, "form": "The guest lies off the sites, 2.07 Å from the nearest."}}, "hops": [{"from": "A", "to": "A", "in which": "the guest moves 3.04 Å", "top, eV": 1.36}]}, "run_times": ["r²SCAN relaxation of the perfect supercell, in our DFT code (144 atoms): 133 s on 16 vCPUs (AMD EPYC).", "r²SCAN single points at the full cutoff, on the fine mesh with a search for lower electronic states, and on the coarse mesh, in our DFT code (144 atoms): 696 s on 32 vCPUs (AMD EPYC).", "single points in PBEsol, RPBE, optB86b-vdW, in our DFT code (144 atoms): 395 s on 8 vCPUs (AMD EPYC).", "relaxations of a reference crystal or molecule in each functional, in our DFT code, 8 runs (1 to 12 atoms): 5 to 183 s each on 8 vCPUs (AMD EPYC, Intel Xeon).", "a search for forms and paths with the learned potential PET-OMat-S 1.0, which only proposes structures (145 atoms): 1,848 s on 8 vCPUs (AMD EPYC).", "a stretch of the search for the lowest path, which is many r²SCAN relaxations and elastic bands, in our DFT code (145 atoms): 258 s on one H100.", "r²SCAN single points at the full cutoff, on the fine mesh with a search for lower electronic states, and on the coarse mesh, in our DFT code, 3 runs (145 atoms): 41 to 50 s each on one H100.", "single points in PBEsol, RPBE, optB86b-vdW, in our DFT code (145 atoms): 22 s on one H100."]}